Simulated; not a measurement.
{"formula": "ScNi5In7", "space_group": "Imm2", "property": "orbital make-up of the electronic states", "method": {"name": "r²SCAN, with Löwdin's projections of the states", "program": "our DFT code", "known_error": "In our tests on 61 crystals, our DFT code and VASP agreed within 0.05 eV on a centre and 1 point on a share nine times in ten, but another choice of orbitals often changes a share by 10 to 60% of itself, and typically moves a centre by 0.1 eV, or by 0.3 for an early metal's d and 0.7 for a metal's p."}, "notes": ["Our DFT code projects the states on free atoms' orbitals, made orthogonal by Löwdin's method, and our own script averages over energy, so counts and shares are approximate.", "A shell's centre is the mean energy of the middle 80% of its filled states, over all its element's atoms, and its marks are the means around their 10% and 90% points. Its count includes its share of the bonds, so a formally empty shell has one too.", "Energies are from the Fermi level, and states are counted down to −12 eV, or −17 for Sc 3d, In 5s and In 5p. A shell may have gaps between its marks, so its centre is a mean and needn't be a level. Weight in a distant band can pull a mark far out, and the centre too.", "Densities of states are of both spins, and are converged to about 5%, except beside narrow peaks and in dips. Those at the Fermi level are averaged over about 0.1 eV, so beside a steep edge they take in its tail.", "The rest of the states lies in shells that aren't named, such as most elements' outer s, or in no orbital, as between the atoms. Most metals' empty p shells aren't projected on, so their neighbours' counts and shares take in part of that weight.", "The d shell of Sc is wide enough to take in part of the neighbours' states, so its weight in the filled states and at the Fermi level can be too high.", "These states are calculated without spin–orbit coupling, which would split In 5p."], "caution": "The crystal's structure or ground state is in some doubt; see the notes after the results.", "structure": {"cell": {"a": 5.363, "b": 9.129, "c": 9.094}, "sites": [["Sc", "2a", 0, 0, 0], ["Ni", "2b", 0, 0.5, 0.2533], ["Ni", "8e", 0.2447, 0.2548, 0.743], ["In", "2a", 0, 0, 0.3394], ["In", "2a", 0, 0, 0.6768], ["In", "2b", 0, 0.5, 0.7253], ["In", "4d", 0, 0.3121, 0.4754], ["In", "4d", 0, 0.3323, 0.0118]], "relaxed_in": "r²SCAN", "starting_structure": "a guess, made by putting other elements into a known structure and scaling its cell"}, "values": {"filled_shells": {"Sc 3d": {"electrons_per_atom": 1.9, "centre_eV": -1.78, "lower_mark_eV": -5.4, "upper_mark_eV": -0.2}, "Ni 3d": {"electrons_per_atom": 8.9, "centre_eV": -1.67, "lower_mark_eV": -2.9, "upper_mark_eV": -0.7}, "In 5s": {"electrons_per_atom": 1.1, "centre_eV": -6.11, "lower_mark_eV": -9.5, "upper_mark_eV": -2.4}, "In 5p": {"electrons_per_atom": 2.3, "centre_eV": -3.72, "lower_mark_eV": -8.1, "upper_mark_eV": -0.8}}, "states_at_the_fermi_level_per_eV_per_atom": 0.58, "mean_states_per_eV_per_atom_in_ranges_from_the_fermi_level": {"−1.5 to 0 eV": 1.15, "−0.3 to 0 eV": 0.67, "0 to 0.3 eV": 0.49, "0 to 1.5 eV": 0.39}, "shares_at_the_fermi_level_percent": {"Ni 3d": 52, "In 5p": 25, "Sc 3d": 15, "In 5s": 5, "the rest": 3}, "states_at_the_fermi_level_per_eV_per_atom_of_its_element": {"Sc 3d": 1.11, "Ni 3d": 0.79, "In 5s": 0.05, "In 5p": 0.27}}, "ground_state": {"method": "r²SCAN", "program": "our DFT code", "energy_above_hull_meV_per_atom": 113, "magnetic_order": "none", "kind_of_order_is_decided_in_this_method": false}, "notes_on_the_results": {"notes": ["Within 1.5 eV of the Fermi level the density of states, per eV and atom and averaged over about 0.1 eV, is highest (2.67) at −1.10 eV. It stays above half of that from −1.28 to −0.88 eV. Within 1.5 eV of the Fermi level it is lowest (0.30) at +1.10 eV.", "The remaining notes are on the crystal's structure and ground state.", "The magnetic order is undecided, since the lowest states are too close to rank with confidence."]}, "run_times": {"this_property": ["Our DFT code, r²SCAN single point with density of states (13 atoms, 8×8×8 k-mesh, 14×14×14 k-mesh for the density of states): 3.2 min on 16 vCPUs (Intel Xeon)."]}}